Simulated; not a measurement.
{"material": "Pnma SnSe(100) on R-3m LaCuO₂(11-20)", "family": "junctions of semiconductors and insulators", "design": {"substrate": "LaCuO2", "film": "SnSe", "fit": 1}, "method": "One abrupt interface between two stoichiometric slabs in vacuum, at 0 K, with the film strained to the substrate. Indices are on the axes of each space group's standard setting. Each crystal was relaxed beforehand in r²SCAN+rVV10 in VASP. The learned potential PET-MAD ranked its faces and endings, and with D3 chose the arrangement, and but for magnetic metals and some other magnets set the film's thinning and inner displacements and each slab's far face, which DFT holds as they are. r²SCAN+rVV10 in our DFT code (PAW, 480 eV, dipole correction) relaxed up to 6 Å on each side of the interface, and the same atoms of each slab alone, for up to three pairs of endings. The values are those of the pair with the highest work of separation less the cost of its two cuts, which is the potential's less what the bare slabs gain in DFT. Band edges are those of the unstrained bulk crystals in HSE06, plus any spin–orbit shift from r²SCAN in VASP, lined up by the atoms' potentials in each slab's middle, and followed to the interface along any field there.", "check_against_measurements": {"summary": "The valence offsets were compared with published measurements on 103 pairs, whatever face was measured, and the conduction offsets on 40, many of them derived from measured gaps. They were 0.91 and 0.93 eV off (root mean square). Half of the valence offsets were within 0.38 eV, but 19 missed by over 1 eV, and the worst by 3.9 eV. Sorted afterwards, those with a face that is said to be made neutral by a partly filled plane, or with a warning of a field, did no better than predicting no change, and those with a gap of over 6 eV were about 1.2 eV off. The work and the dipole are unchecked. About a fifth of the library was added after this comparison: most of its magnets, ordered alloys and semimetals, every crystal of over 24 atoms, and those with Pr, Nd or a noble gas.", "properties": {"valence offset": {"bar": "missed, with a mean error in a change of 0.92 eV, against a bar of 0.35 and 1.76 for predicting no change", "least_change_taken_as_resolved": "0.95 eV"}, "conduction offset": {"bar": "missed, with a mean error in a change of 0.70 eV, against a bar of 0.35 and 1.42 for predicting no change", "least_change_taken_as_resolved": "0.95 eV"}}}, "known_limit": "Our DFT code often warns that a k-mesh, which is shifted off Γ, lacks the crystal's symmetry. For 107 bulk crystals with that warning, the HSE06 gaps were within 0.1 eV of VASP's. Its effect on the slabs is untested.", "warnings": ["Nothing tests how far the two crystals would react in time, or whether this interface could be grown. Other faces, endings or oxygen contents can give very different values."], "substrate": {"formula": "LaCuO2", "space_group": "R-3m", "lattice_lengths_A": [3.832, 3.832, 16.906], "face": "(11-20)", "cells_in_the_ending": 1, "outer_planes_before_relaxing": "LaCuO₂, LaCuO₂ at 1.9 Å", "on_the_relaxed_bare_face": "each element's outermost atom lies at a depth of 0.0 Å for La, 0.1 Å for O and 0.1 Å for Cu", "hse06_gap_eV": 3.82, "r2scan_rvv10_gap_without_spin_orbit_coupling_eV": 2.72, "spin_orbit_coupling_included": true, "bare_ionisation_energy_eV": 4.74, "bare_electron_affinity_eV": 0.92}, "film": {"formula": "SnSe", "space_group": "Pnma", "lattice_lengths_A": [11.486, 4.112, 4.608], "face": "(100)", "cells_in_the_ending": 1, "outer_planes_before_relaxing": "Sn, Se at 0.3 Å, Se at 2.7 Å", "on_the_relaxed_bare_face": "each element's outermost atom lies at a depth of 0.0 Å for Sn and 0.3 Å for Se", "note": "The lattice lengths are the unstrained crystal's, and the bare levels the strained film's.", "hse06_gap_eV": 0.98, "r2scan_rvv10_gap_without_spin_orbit_coupling_eV": 0.84, "spin_orbit_coupling_included": true, "bare_ionisation_energy_eV": 4.7, "bare_electron_affinity_eV": 3.72}, "fit": "4 cells of SnSe(100) on 2 of LaCuO₂(11-20), with [01-1] along [1-10-1], in 74.8 Å² and 144 atoms; the film is strained by +0.9% and −2.1% in the plane and +0.6% along its normal", "values": {"valence_offset_eV": 1.21, "conduction_offset_eV": -1.62, "work_of_separation_J_per_m2": 0.7, "shortest_distance_across_A": 2.17, "interface_dipole_eV": 1.18, "alignment": "straddling (type I), with the lower conduction edge in SnSe and the higher valence edge in SnSe"}, "standard_errors": {}, "definitions": {"valence_offset_eV": "The film's valence edge less the substrate's.", "conduction_offset_eV": "The film's conduction edge less the substrate's.", "work_of_separation_J_per_m2": "The energy to part the interface into two relaxed slabs, with the film still strained.", "shortest_distance_across_A": "The shortest distance between an atom of the substrate and one of the film.", "interface_dipole_eV": "How far joining raises the film's levels against the substrate's, from where a common vacuum level puts them."}, "search": ["the learned potential PET-MAD, with D3's dispersion, relaxed 32 placings, and has a work of separation of 0.71 J/m² for this one", "LaCuO₂ ends, before relaxing and in one cell of its face, in LaCuO₂, LaCuO₂ at 1.9 Å", "SnSe ends, before relaxing and in one cell of its face, in Sn, Se at 0.3 Å, Se at 2.7 Å"], "other_endings": [], "bonding": "shortest distance across 2.17 Å (Sn–O, the film's atom first); contacts within 1.17 times their covalent radii and 0.7 Å of both atoms' shortest: Sn–O 1.3 per nm² at 2.17 Å, Sn–Cu 1.3 per nm² at 2.79 Å, Se–La 4.0 per nm² at 3.33–3.49 Å, Sn–La 2.7 per nm² at 3.50–3.57 Å", "structure": {"cell_A": [[6.054, 0.0, 0.0], [1.203, 12.356, 0.0], [0.0, 0.0, 53.76]], "symbols": "La Cu O O La Cu O O La Cu O O La Cu O O La Cu O O La Cu O O La Cu O O La Cu O O La Cu O O La Cu O O La Cu O O La Cu O O La Cu O O La Cu O O La Cu O O La Cu O O La Cu O O La Cu O O La Cu O O La Cu O O Sn Se Se Sn Sn Se Se Sn Sn Se Se Sn Sn Se Se Sn Sn Se Se Sn Sn Se Se Sn Sn Se Se Sn Sn Se Se Sn Sn Se Se Sn Sn Se Se Sn Sn Se Se Sn Sn Se Se Sn Sn Se Se Sn Sn Se Se Sn Sn Se Se Sn Sn Se Se Sn", "substrate_atoms": 80, "positions_from_the_learned_potential_A": [[4.85, 3.09, 6.93], [6.65, 6.18, 7.08], [4.59, 0.85, 7.02], [5.08, 5.32, 7.01], [3.62, 6.17, 8.67], [1.82, 3.08, 8.75], [3.5, 3.69, 8.72], [6.18, 2.48, 8.72], [4.84, 3.09, 10.68], [6.65, 6.18, 10.65], [4.71, 0.66, 10.65], [4.97, 5.52, 10.65], [3.63, 6.18, 12.56], [1.81, 3.09, 12.56], [3.49, 3.75, 12.56], [6.19, 2.43, 12.56], [4.84, 3.09, 14.47], [0.6, 6.18, 14.47], [4.7, 0.66, 14.47], [4.98, 5.52, 14.47], [3.63, 6.18, 16.39], [1.81, 3.09, 16.39], [3.49, 3.75, 16.39], [6.19, 2.43, 16.39], [4.84, 3.09, 18.31], [0.6, 6.18, 18.31], [4.7, 0.66, 18.31], [4.98, 5.52, 18.31], [3.64, 6.17, 20.22], [1.78, 3.1, 20.19], [3.46, 3.77, 20.17], [6.16, 2.42, 20.21], [4.76, 3.05, 22.16], [6.65, 6.16, 22.19], [4.64, 0.58, 22.11], [4.96, 5.58, 22.21], [7.13, 12.29, 23.99], [1.63, 3.11, 23.74], [3.2, 3.94, 23.63], [6.15, 2.21, 23.8], [2.42, 9.27, 6.93], [4.22, 12.35, 7.08], [2.17, 7.03, 7.02], [2.66, 11.5, 7.01], [7.25, 12.35, 8.67], [5.44, 9.26, 8.75], [1.08, 9.87, 8.72], [3.76, 8.66, 8.72], [2.42, 9.27, 10.68], [3.02, 0.0, 10.65], [2.28, 6.84, 10.65], [2.55, 11.69, 10.65], [1.2, 12.36, 12.56], [5.44, 9.27, 12.56], [1.06, 9.92, 12.56], [3.77, 8.61, 12.56], [2.42, 9.27, 14.47], [4.23, 12.36, 14.47], [2.28, 6.84, 14.47], [2.56, 11.7, 14.47], [1.2, 12.36, 16.39], [5.44, 9.27, 16.39], [1.06, 9.92, 16.39], [3.77, 8.61, 16.39], [2.42, 9.27, 18.31], [4.23, 12.36, 18.31], [2.28, 6.84, 18.31], [2.56, 11.7, 18.31], [6.05, 0.01, 20.21], [5.4, 9.27, 20.18], [1.03, 9.94, 20.16], [3.73, 8.59, 20.22], [2.3, 9.23, 22.12], [4.17, 12.31, 22.12], [2.29, 6.78, 22.18], [2.49, 11.7, 22.19], [3.57, 6.1, 24.04], [5.18, 9.25, 23.8], [6.76, 10.03, 23.54], [3.51, 8.62, 24.15], [3.13, 8.47, 46.83], [3.11, 5.7, 46.52], [3.41, 8.79, 44.13], [2.82, 5.38, 43.82], [2.21, 7.58, 41.06], [1.6, 4.18, 40.73], [1.9, 7.27, 38.33], [1.91, 4.49, 38.0], [3.09, 8.39, 35.29], [3.1, 5.62, 34.95], [3.4, 8.71, 32.56], [2.8, 5.3, 32.22], [2.4, 7.75, 29.62], [1.53, 4.12, 29.16], [2.21, 7.33, 26.81], [1.17, 3.88, 26.4], [6.46, 11.56, 46.83], [6.44, 8.79, 46.52], [6.74, 11.87, 44.13], [6.15, 8.47, 43.82], [5.54, 10.67, 41.06], [4.93, 7.27, 40.73], [5.23, 10.35, 38.33], [5.24, 7.58, 38.0], [6.42, 11.48, 35.29], [6.43, 8.71, 34.95], [6.73, 11.8, 32.56], [6.12, 8.39, 32.22], [5.66, 10.58, 29.47], [5.13, 7.21, 29.18], [5.38, 10.17, 26.73], [5.6, 7.51, 26.54], [2.53, 2.29, 46.83], [3.71, 11.88, 46.52], [2.81, 2.61, 44.13], [3.42, 11.56, 43.82], [1.61, 1.41, 41.06], [2.2, 10.36, 40.73], [1.3, 1.09, 38.33], [2.51, 10.67, 38.0], [2.49, 2.21, 35.29], [3.71, 11.8, 34.95], [2.8, 2.53, 32.56], [3.4, 11.48, 32.22], [1.57, 1.36, 29.59], [2.29, 10.39, 29.11], [1.36, 1.2, 26.79], [2.76, 9.79, 25.84], [5.86, 5.38, 46.83], [5.84, 2.61, 46.52], [6.14, 5.7, 44.13], [5.54, 2.29, 43.82], [4.94, 4.5, 41.06], [4.33, 1.09, 40.73], [4.63, 4.18, 38.33], [4.64, 1.41, 38.0], [5.82, 5.3, 35.29], [5.83, 2.53, 34.95], [6.13, 5.62, 32.56], [5.52, 2.21, 32.22], [4.89, 4.45, 29.52], [4.34, 1.02, 29.16], [4.45, 4.04, 26.77], [4.09, 1.37, 26.53]], "relaxed_positions_A": [[4.85, 3.09, 6.93], [6.65, 6.18, 7.08], [4.59, 0.85, 7.02], [5.08, 5.32, 7.01], [3.62, 6.17, 8.67], [1.82, 3.08, 8.75], [3.5, 3.69, 8.72], [6.18, 2.48, 8.72], [4.84, 3.09, 10.68], [6.65, 6.18, 10.65], [4.71, 0.66, 10.65], [4.97, 5.52, 10.65], [3.63, 6.18, 12.56], [1.81, 3.09, 12.56], [3.49, 3.75, 12.56], [6.19, 2.43, 12.56], [4.84, 3.09, 14.47], [0.6, 6.18, 14.47], [4.7, 0.66, 14.47], [4.98, 5.52, 14.47], [3.63, 6.18, 16.39], [1.81, 3.09, 16.39], [3.49, 3.75, 16.39], [6.19, 2.43, 16.39], [4.84, 3.09, 18.31], [0.6, 6.18, 18.31], [4.7, 0.66, 18.31], [4.98, 5.52, 18.31], [3.63, 6.16, 20.23], [1.79, 3.09, 20.22], [3.46, 3.76, 20.19], [6.18, 2.43, 20.22], [4.78, 3.05, 22.18], [6.65, 6.18, 22.23], [4.63, 0.58, 22.13], [4.97, 5.57, 22.25], [7.13, 12.28, 24.0], [1.66, 3.07, 23.8], [3.22, 3.91, 23.68], [6.17, 2.21, 23.85], [2.42, 9.27, 6.93], [4.22, 12.35, 7.08], [2.17, 7.03, 7.02], [2.66, 11.5, 7.01], [7.25, 12.35, 8.67], [5.44, 9.26, 8.75], [1.08, 9.87, 8.72], [3.76, 8.66, 8.72], [2.42, 9.27, 10.68], [3.02, 0.0, 10.65], [2.28, 6.84, 10.65], [2.55, 11.69, 10.65], [1.2, 12.36, 12.56], [5.44, 9.27, 12.56], [1.06, 9.92, 12.56], [3.77, 8.61, 12.56], [2.42, 9.27, 14.47], [4.23, 12.36, 14.47], [2.28, 6.84, 14.47], [2.56, 11.7, 14.47], [1.2, 12.36, 16.39], [5.44, 9.27, 16.39], [1.06, 9.92, 16.39], [3.77, 8.61, 16.39], [2.42, 9.27, 18.31], [4.23, 12.36, 18.31], [2.28, 6.84, 18.31], [2.56, 11.7, 18.31], [6.05, 0.01, 20.22], [5.41, 9.26, 20.21], [1.03, 9.93, 20.18], [3.75, 8.59, 20.22], [2.32, 9.23, 22.12], [4.16, 12.31, 22.16], [2.28, 6.78, 22.2], [2.49, 11.7, 22.21], [3.55, 6.09, 24.06], [5.25, 9.24, 23.88], [6.85, 9.97, 23.66], [3.55, 8.64, 24.16], [3.13, 8.5, 46.85], [3.11, 5.73, 46.54], [3.41, 8.82, 44.14], [2.82, 5.41, 43.84], [2.21, 7.62, 41.08], [1.6, 4.21, 40.74], [1.9, 7.3, 38.34], [1.91, 4.53, 38.01], [3.09, 8.42, 35.3], [3.1, 5.65, 34.96], [3.4, 8.74, 32.57], [2.79, 5.33, 32.23], [2.4, 7.81, 29.64], [1.49, 4.14, 29.17], [2.23, 7.36, 26.83], [1.09, 3.94, 26.39], [6.46, 11.59, 46.85], [6.44, 8.82, 46.54], [6.73, 11.91, 44.14], [6.14, 8.5, 43.84], [5.54, 10.71, 41.08], [4.93, 7.3, 40.74], [5.23, 10.39, 38.34], [5.24, 7.61, 38.01], [6.42, 11.51, 35.3], [6.43, 8.74, 34.96], [6.73, 11.83, 32.57], [6.12, 8.42, 32.23], [5.66, 10.63, 29.49], [5.13, 7.24, 29.21], [5.39, 10.23, 26.76], [5.61, 7.56, 26.57], [2.53, 2.33, 46.85], [3.71, 11.91, 46.54], [2.81, 2.64, 44.14], [3.42, 11.59, 43.84], [1.61, 1.44, 41.08], [2.2, 10.39, 40.74], [1.3, 1.12, 38.34], [2.51, 10.7, 38.01], [2.49, 2.24, 35.3], [3.7, 11.83, 34.96], [2.8, 2.56, 32.57], [3.39, 11.51, 32.23], [1.53, 1.4, 29.59], [2.31, 10.44, 29.17], [1.29, 1.24, 26.8], [2.77, 9.81, 25.81], [5.86, 5.41, 46.85], [5.84, 2.64, 46.54], [6.13, 5.73, 44.14], [5.54, 2.32, 43.84], [4.94, 4.53, 41.08], [4.32, 1.12, 40.74], [4.62, 4.21, 38.34], [4.63, 1.44, 38.01], [5.82, 5.33, 35.3], [5.83, 2.56, 34.96], [6.13, 5.65, 32.57], [5.52, 2.24, 32.23], [4.86, 4.49, 29.55], [4.31, 1.06, 29.15], [4.37, 4.1, 26.81], [4.02, 1.44, 26.52]], "largest_force_eV_per_A": 0.057}, "run_times": ["structure search with the learned potential PET-MAD and D3 (144 atoms): 293 s on 16 vCPUs (Intel Xeon).", "r²SCAN+rVV10 potentials and edges of a bulk crystal in our DFT code, 2 runs (4 to 8 atoms): 9 to 18 s each on 16 vCPUs (AMD EPYC, Intel Xeon).", "HSE06 band edges of a bulk crystal in our DFT code, 2 runs (4 to 8 atoms): 7 to 15 s each on 16 vCPUs (AMD EPYC).", "r²SCAN+rVV10 relaxation of a slab in our DFT code, 3 runs (64 to 144 atoms): 98 to 926 s each on 16 vCPUs (AMD EPYC, Intel Xeon).", "r²SCAN+rVV10 single point of a slab in our DFT code, 3 runs (64 to 144 atoms): 25 to 326 s each on 16 vCPUs (AMD EPYC, Intel Xeon)."]}